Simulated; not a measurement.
{"formula": "FrY2CuS4", "space_group": "Cmcm", "property": "orbital make-up of the electronic states", "method": {"name": "r²SCAN, with Löwdin's projections of the states", "program": "our DFT code", "known_error": "In our tests on 61 crystals, our DFT code and VASP agreed within 0.05 eV on a centre and 1 point on a share nine times in ten, but another choice of orbitals often changes a share by 10 to 60% of itself, and typically moves a centre by 0.1 eV, or by 0.3 for an early metal's d and 0.7 for a metal's p."}, "notes": ["Our DFT code projects the states on free atoms' orbitals, made orthogonal by Löwdin's method, and our own script averages over energy, so counts and shares are approximate.", "A shell's centre is the mean energy of the middle 80% of its filled states, over all its element's atoms, and its marks are the means around their 10% and 90% points. Its count includes its share of the bonds, so a formally empty shell has one too.", "Energies are from the valence-band top, and states are counted down to −12 eV, or −17 for Y 4d and S 3p. A shell may have gaps between its marks, so its centre is a mean and needn't be a level. Weight in a distant band can pull a mark far out, and the centre too.", "The shares of the highest filled and the lowest empty state are means over any states that are degenerate with them. Those within 0.3 eV can differ, since a flatter band nearby can outweigh that state.", "The rest of the states lies in shells that aren't named, such as most elements' outer s, or in no orbital, as between the atoms. Most metals' empty p shells aren't projected on, so their neighbours' counts and shares take in part of that weight.", "The d shell of Y is wide enough to take in part of the neighbours' states, so its weight in the filled states can be too high.", "The values leave out spin–orbit coupling.", "The remaining notes are on the crystal's structure and ground state.", "Nearly all the compounds of Fr from which the hull is built are copies of like elements' compounds, so a missing competing phase is likelier than usual.", "r²SCAN puts Cu's and Ag's filled d levels too high, so such a compound's gap is typically 0.6 to 1.1 eV too narrow, and can close."], "structure": {"cell": {"a": 4.018, "b": 14.192, "c": 13.9}, "sites": [["Fr", "4c", 0, 0.1043, 0.25], ["Y", "8f", 0, 0.3657, 0.0606], ["Cu", "4c", 0, 0.8293, 0.25], ["S", "4a", 0, 0, 0], ["S", "4c", 0, 0.4126, 0.25], ["S", "8f", 0, 0.2543, 0.6044]], "relaxed_in": "r²SCAN", "starting_structure": "a guess, made by putting other elements into another crystal's structure, with its cell estimated from like compounds, by learned potentials and a fit to DFT's volumes"}, "values": {"filled_shells": {"Y 4d": {"electrons_per_atom": 1.8, "centre_eV": null, "lower_mark_eV": null, "upper_mark_eV": -1.5}, "Cu 3d": {"electrons_per_atom": 9.7, "centre_eV": -1.78, "lower_mark_eV": -3.5, "upper_mark_eV": -0.6}, "S 3p": {"electrons_per_atom": 4.9, "centre_eV": -3.0, "lower_mark_eV": -4.5, "upper_mark_eV": -1.2}}, "shares_within_0.3_eV_of_the_valence_band_top_percent": {"S 3p": 47, "Cu 3d": 46, "Y 4d": 3, "the rest": 5}, "shares_within_0.3_eV_of_the_conduction_band_bottom_percent": {"Y 4d": 76, "S 3p": 10, "Cu 3d": 1, "the rest": 12}, "shares_of_the_highest_filled_state_percent": {"S 3p": 49, "Cu 3d": 42, "Y 4d": 3, "the rest": 7}, "shares_of_the_lowest_empty_state_percent": {"Y 4d": 74, "S 3p": 9, "Cu 3d": 3, "the rest": 15}}, "ground_state": {"method": "r²SCAN", "program": "our DFT code", "energy_above_hull_meV_per_atom": 0, "magnetic_order": "none"}, "notes_on_the_results": {"notes": ["Part of Y 4d lies far down, among the s bands, which pull its lower mark down to −12.2 eV, and can pull its centre too, which comes out at −4.11 eV, so neither is given as a value."]}, "run_times": {"this_property": ["Our DFT code, r²SCAN single point with density of states (16 atoms, 147 k-points, 784-point k-mesh for the density of states): 78 s on 16 vCPUs (Intel Xeon)."]}}